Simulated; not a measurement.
{"material": "P4/mmm FePd(101) on I4₁/amd TaBO₄(110)", "family": "metals on semiconductors and insulators", "design": {"substrate": "TaBO4", "film": "FePd", "fit": 1}, "method": "One abrupt interface between two stoichiometric slabs in vacuum, at 0 K, with the film strained to the substrate. Indices are on the axes of each space group's standard setting. Each crystal was relaxed beforehand in r²SCAN+rVV10 in VASP. The learned potential PET-MAD ranked its faces and endings, and with D3 chose the arrangement, and but for magnetic metals and some other magnets set the film's thinning and inner displacements and each slab's far face, which DFT holds as they are. r²SCAN+rVV10 in our DFT code (PAW, 480 eV, dipole correction) relaxed up to 6 Å on each side of the interface, and the same atoms of each slab alone, for up to three pairs of endings. The values are those of the pair with the highest work of separation less the cost of its two cuts, which is the potential's less what the bare slabs gain in DFT. Band edges are those of the unstrained bulk crystals in HSE06, plus any spin–orbit shift from r²SCAN in VASP, lined up by the atoms' potentials in each slab's middle, and followed to the interface along any field there.", "check_against_measurements": {"summary": "The barriers were compared with published measurements on 249 pairs, whatever face was measured and with a pair's two barriers related by its measured gap, and were 0.45 eV off for electrons and 0.53 for holes (root mean square), with the largest misses on wide gaps. Their differences between two substrates under one metal beat predicting none, though for electrons only narrowly without the gaps of over 5 eV, but those between two metals on one substrate didn't: they were 0.44 eV off against 0.38, though 70% of those measured at 0.2 eV or more had the right sign. The works were compared with those of 62 pairs, mostly from liquid drops on ceramics or glass and then raised by 28% (the median by which the solid metals' calculated surface energies exceed their liquids' measured surface tensions), and were 0.76 J/m² too high on average, most of all on nitrides, SiC and diamond, and their differences were worse than predicting none (1.04 against 0.54 J/m²). The dipole is unchecked. Where two metals' barriers were calculated to differ by 0.65 eV or more, the measured difference was typically a third of that, so a ranking of metals is the calculation's, and may not hold in real contacts. The 25 electron barriers that were calculated at 0.6 eV or less, with 1.5 eV or more for holes, were 0.5 eV too low on average. About a fifth of the library was added after this comparison: most of its magnets, ordered alloys and semimetals, every crystal of over 24 atoms, and those with Pr, Nd or a noble gas. Eleven electron barriers with those metals, seven of them Cr's, were then 0.77 eV off, or 0.43 without Cr on BN, which was 2.2 eV too low. Three more were stopped unfinished.", "properties": {"electron barrier": {"bar": "missed, with an error in a change of substrate of 0.63 eV, against a bar of 0.40 and 1.31 for predicting no change", "least_change_taken_as_resolved": "0.65 eV"}, "hole barrier": {"bar": "missed, with an error in a change of substrate of 0.80 eV, against a bar of 0.40 and 1.71 for predicting no change", "least_change_taken_as_resolved": "0.8 eV"}}, "failed": {"a barrier's change between two metals on one substrate": "an error of 0.44 eV, against a bar of 0.40 and 0.38 for predicting no change", "work of separation": "an error in a change of 1.04 J/m², against a bar of 0.45 and 0.54 for predicting no change"}}, "known_limit": "Against measurements of liquid metals on crystals with a gap, this method's works of separation did worse than predicting no change. They are those of ideal, clean faces, and can be many times the measured ones, above all on diamond, SiC and nitrides.", "warnings": ["r²SCAN often makes a magnetic metal's moments too large, as it may FePd's.", "Nothing tests whether the two crystals would react, or whether this interface could be grown. Other faces, endings or oxygen contents can give very different values."], "substrate": {"formula": "TaBO4", "space_group": "I4_1/amd", "lattice_lengths_A": [6.203, 6.203, 5.486], "face": "(110)", "cells_in_the_ending": 1, "outer_planes_before_relaxing": "O₂, TaB at 0.8 Å, O₂ at 1.6 Å, O₂ at 2.2 Å", "hse06_gap_eV": 5.29, "r2scan_rvv10_gap_without_spin_orbit_coupling_eV": 4.11, "spin_orbit_coupling_included": true, "bare_ionisation_energy_eV": 9.43, "bare_electron_affinity_eV": 4.14}, "film": {"formula": "FePd", "space_group": "P4/mmm", "lattice_lengths_A": [2.7, 2.7, 3.721], "face": "(101)", "cells_in_the_ending": 1, "outer_planes_before_relaxing": "FePd, FePd at 2.2 Å", "note": "The lattice lengths are the unstrained crystal's, and the bare levels the strained film's.", "bare_work_function_eV": 4.83}, "fit": "2 cells of FePd(101) on 1 of TaBO₄(110), with [11-1] along [1-1-1], in 24.1 Å² and 72 atoms; the film is strained by +1.6% and −4.6% in the plane and +1.7% along its normal", "values": {"electron_barrier_eV": 1.14, "hole_barrier_eV": 4.15, "work_of_separation_J_per_m2": 1.62, "shortest_distance_across_A": 2.0, "interface_dipole_eV": -0.45}, "standard_errors": {}, "definitions": {"electron_barrier_eV": "The substrate's conduction edge less the Fermi level.", "hole_barrier_eV": "The Fermi level less the substrate's valence edge.", "work_of_separation_J_per_m2": "The energy to part the interface into two relaxed slabs, with the film still strained.", "shortest_distance_across_A": "The shortest distance between an atom of the substrate and one of the film.", "interface_dipole_eV": "How far joining raises the film's levels against the substrate's, from where a common vacuum level puts them."}, "search": ["the learned potential PET-MAD, with D3's dispersion, relaxed 32 placings, and has a work of separation of 2.39 J/m² for this one", "TaBO₄ ends, before relaxing and in one cell of its face, in O₂, TaB at 0.8 Å, O₂ at 1.6 Å, O₂ at 2.2 Å", "FePd ends, before relaxing and in one cell of its face, in FePd, FePd at 2.2 Å", "FePd's (101) is (111) on the fcc-like axes that are often used for it", "the potential has no spin, and was given Cr in place of Fe", "in the search, magnetic FePd kept its bulk's structure throughout"], "other_endings": [], "bonding": "shortest distance across 2.00 Å (Fe–O, the film's atom first); contacts within 1.17 times their covalent radii and 0.7 Å of both atoms' shortest: Fe–O 8.3 per nm² at 2.00–2.01 Å, Pd–O 4.2 per nm² at 2.33 Å", "magnetism": ["bulk FePd is ferromagnetic, with 3.2 µB on Fe and 3.5 µB for each formula unit, which came lowest from 6 collinear starts in VASP's r²SCAN before it was relaxed, by 87 meV for each magnetic atom; longer and non-collinear orders weren't tried, and the real crystal's may differ", "in our DFT code's spheres, which differ from VASP's, its magnetic atoms nearest the interface have 3.0 µB on Fe, against 3.2 µB on Fe at the bare face; inside the slab they have 3.2 µB on Fe", "with spins started as in the bulk, the joined cell has 41.6 µB, and its parts 42.2"], "moments_of_the_structures_atoms_bohr_magnetons": [0.0, 0.0, -0.0, -0.0, -0.0, -0.0, 0.0, 0.0, 0.0, -0.0, -0.0, -0.0, 0.0, 0.0, -0.0, -0.0, 0.0, 0.0, 0.0, 0.0, -0.0, -0.0, -0.0, -0.0, -0.0, -0.0, -0.0, -0.0, -0.0, -0.0, -0.0, -0.0, -0.0, 0.0, -0.0, -0.0, -0.0, -0.0, -0.0, -0.0, -0.01, -0.01, 0.0, -0.0, -0.13, 0.0, 0.04, 0.04, 3.35, 0.34, 3.25, 0.39, 3.24, 0.38, 3.23, 0.37, 3.21, 0.39, 3.01, 0.34, 3.35, 0.34, 3.24, 0.39, 3.25, 0.38, 3.26, 0.39, 3.17, 0.4, 2.97, 0.34], "structure": {"cell_A": [[5.173, 0.0, 0.0], [-2.264, 4.652, 0.0], [0.0, 0.0, 43.2]], "symbols": "O O Ta B O O O O Ta B O O O O Ta B O O O O Ta B O O O O Ta B O O O O Ta B O O O O Ta B O O O O Ta B O O Fe Pd Fe Pd Fe Pd Fe Pd Fe Pd Fe Pd Fe Pd Fe Pd Fe Pd Fe Pd Fe Pd Fe Pd", "substrate_atoms": 48, "positions_from_the_learned_potential_A": [[3.9, 1.04, 6.66], [-0.97, 3.6, 6.65], [2.59, 0.0, 7.65], [-1.13, 2.32, 7.39], [2.8, 2.05, 8.28], [0.1, 2.61, 8.29], [1.19, 0.38, 8.99], [1.72, 4.28, 8.99], [1.46, 2.33, 9.74], [5.17, 0.0, 9.78], [-0.15, 1.22, 10.55], [3.06, 3.43, 10.55], [0.47, 3.43, 11.16], [2.44, 1.23, 11.16], [-1.13, 2.33, 11.94], [2.59, -0.0, 11.94], [-0.85, 4.25, 12.73], [3.76, 0.4, 12.73], [2.63, 2.72, 13.35], [0.28, 1.93, 13.35], [0.0, 0.0, 14.14], [1.45, 2.33, 14.14], [1.3, 3.56, 14.92], [1.61, 1.09, 14.92], [4.2, 1.09, 15.55], [-1.29, 3.56, 15.55], [2.59, -0.0, 16.33], [-1.13, 2.33, 16.33], [2.87, 1.93, 17.12], [0.04, 2.72, 17.12], [1.18, 0.4, 17.74], [1.73, 4.25, 17.74], [1.45, 2.33, 18.52], [0.0, 0.0, 18.52], [-0.16, 1.22, 19.32], [3.07, 3.43, 19.32], [0.48, 3.43, 19.95], [2.42, 1.22, 19.96], [4.04, 2.33, 20.7], [0.32, 4.65, 20.74], [-0.83, 4.24, 21.55], [3.75, 0.4, 21.54], [2.66, 2.7, 22.14], [0.26, 1.94, 22.14], [0.0, 0.0, 22.9], [1.45, 2.33, 22.88], [1.36, 3.55, 23.69], [1.54, 1.13, 23.72], [1.69, 0.49, 36.55], [0.56, 2.82, 36.55], [0.71, 4.34, 34.33], [-1.88, 4.34, 34.33], [1.99, 3.54, 32.1], [-0.59, 3.54, 32.1], [1.82, 0.41, 29.88], [0.69, 2.74, 29.88], [0.84, 4.26, 27.66], [-1.75, 4.26, 27.66], [0.67, 1.13, 25.44], [-0.47, 3.46, 25.44], [3.15, 2.82, 36.55], [4.28, 0.49, 36.55], [-0.74, 2.01, 34.33], [1.84, 2.01, 34.33], [0.54, 1.21, 32.1], [3.12, 1.21, 32.1], [3.28, 2.74, 29.88], [4.41, 0.41, 29.88], [-0.62, 1.93, 27.66], [1.97, 1.93, 27.66], [2.12, 3.46, 25.44], [3.25, 1.13, 25.44]], "relaxed_positions_A": [[3.9, 1.04, 6.66], [-0.97, 3.6, 6.65], [2.59, 0.0, 7.65], [-1.13, 2.32, 7.39], [2.8, 2.05, 8.28], [0.1, 2.61, 8.29], [1.19, 0.38, 8.99], [1.72, 4.28, 8.99], [1.46, 2.33, 9.74], [5.17, 0.0, 9.78], [-0.15, 1.22, 10.55], [3.06, 3.43, 10.55], [0.47, 3.43, 11.16], [2.44, 1.23, 11.16], [-1.13, 2.33, 11.94], [2.59, 0.0, 11.94], [-0.85, 4.25, 12.73], [3.76, 0.4, 12.73], [2.63, 2.72, 13.35], [0.28, 1.93, 13.35], [0.0, 0.0, 14.14], [1.45, 2.33, 14.14], [1.3, 3.56, 14.92], [1.61, 1.09, 14.92], [4.2, 1.09, 15.55], [-1.29, 3.56, 15.55], [2.59, 0.0, 16.33], [-1.13, 2.33, 16.33], [2.87, 1.93, 17.12], [0.04, 2.72, 17.12], [1.18, 0.4, 17.74], [1.73, 4.25, 17.74], [1.45, 2.33, 18.52], [0.0, 0.0, 18.52], [-0.16, 1.23, 19.31], [3.07, 3.42, 19.31], [0.49, 3.42, 19.94], [2.42, 1.23, 19.94], [4.04, 2.33, 20.71], [0.32, 4.65, 20.73], [-0.85, 4.25, 21.51], [3.75, 0.41, 21.52], [2.66, 2.71, 22.14], [0.25, 1.95, 22.14], [-0.0, -0.0, 22.9], [1.46, 2.32, 22.9], [1.36, 3.53, 23.71], [1.56, 1.1, 23.69], [1.76, 0.49, 36.46], [0.63, 2.81, 36.46], [0.78, 4.34, 34.24], [-1.81, 4.34, 34.24], [2.06, 3.54, 32.02], [-0.53, 3.54, 32.02], [1.95, 0.37, 29.8], [0.8, 2.7, 29.8], [0.98, 4.24, 27.56], [-1.58, 4.2, 27.63], [0.74, 1.04, 25.51], [-0.33, 3.42, 25.32], [3.21, 2.81, 36.46], [4.35, 0.49, 36.46], [-0.68, 2.01, 34.24], [1.91, 2.01, 34.24], [0.61, 1.21, 32.02], [3.19, 1.21, 32.02], [3.4, 2.68, 29.79], [4.53, 0.37, 29.8], [-0.5, 1.88, 27.53], [2.09, 1.9, 27.6], [2.28, 3.52, 25.51], [3.39, 1.17, 25.29]], "largest_force_eV_per_A": 0.068}, "run_times": ["structure search with the learned potential PET-MAD and D3 (72 atoms): 164 s on 16 vCPUs (AMD EPYC).", "r²SCAN+rVV10 potentials and edges of a bulk crystal in our DFT code (12 atoms): 7 s on 16 vCPUs (AMD EPYC).", "HSE06 band edges of a bulk crystal in our DFT code (12 atoms): 8 s on 16 vCPUs (AMD EPYC).", "r²SCAN+rVV10 relaxation of a slab in our DFT code, 3 runs (24 to 72 atoms): 38 to 2,121 s each on 16 vCPUs (AMD EPYC, Intel Xeon).", "r²SCAN+rVV10 single point of a slab in our DFT code, 3 runs (24 to 72 atoms): 47 to 467 s each on 16 vCPUs (AMD EPYC, Intel Xeon)."]}